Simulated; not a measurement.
{"material": "Fm-3m CsH(100) on I4₁/a BaAu₂O₄(112)", "family": "junctions of semiconductors and insulators", "design": {"substrate": "BaAu2O4", "film": "CsH", "fit": 1}, "method": "One abrupt interface between two stoichiometric slabs in vacuum, at 0 K, with the film strained to the substrate. Indices are on the axes of each space group's standard setting. Each crystal was relaxed beforehand in r²SCAN+rVV10 in VASP. The learned potential PET-MAD ranked its faces and endings, and with D3 chose the arrangement, and but for magnetic metals and some other magnets set the film's thinning and inner displacements and each slab's far face, which DFT holds as they are. r²SCAN+rVV10 in our DFT code (PAW, 480 eV, dipole correction) relaxed up to 6 Å on each side of the interface, and the same atoms of each slab alone, for up to three pairs of endings. The values are those of the pair with the highest work of separation less the cost of its two cuts, which is the potential's less what the bare slabs gain in DFT. That pair's bare substrate is then looked up in a table, made once beforehand, of the slabs that this library's calculations relaxed for the same cut of that face. The lowest in the same cell and on the same k-mesh is taken, unless one on another mesh, or in a smaller cell that tiles this one, is clearly lower. Any with more paired anions is passed over. The table's slab is run as it stands, in this cell and on this k-mesh, and here it's 0.30 J/m² lower than the search's own. So the work of separation, the substrate's bare levels and the dipole are that slab's. The bare film is the search's own, and may not be its lowest. The field that carries the joined cell's band edges to the interface is still fitted with the search's own slab. Band edges are those of the unstrained bulk crystals in HSE06, plus any spin–orbit shift, lined up by the atoms' potentials in each slab's middle, and followed to the interface along any field there. The spin–orbit shifts of BaAu₂O₄ and CsH are from r²SCAN in VASP.", "check_against_measurements": {"summary": "The valence offsets were compared with published measurements on 103 pairs, whatever face was measured, and the conduction offsets on 40, many of them derived from measured gaps. They were 0.91 and 0.93 eV off (root mean square). Half of the valence offsets were within 0.38 eV, but 19 missed by over 1 eV, and the worst by 3.9 eV. Sorted afterwards, those with a face that is said to be made neutral by a partly filled plane, or with a warning of a field, did no better than predicting no change, and those with a gap of over 6 eV were about 1.2 eV off. The work and the dipole are unchecked. About a fifth of the library was added after this comparison: most of its magnets, ordered alloys and semimetals, every crystal of over 24 atoms, and those with Pr, Nd or a noble gas.", "properties": {"valence offset": {"bar": "missed, with a mean error in a change of 0.92 eV, against a bar of 0.35 and 1.76 for predicting no change", "least_change_taken_as_resolved": "0.95 eV"}, "conduction offset": {"bar": "missed, with a mean error in a change of 0.70 eV, against a bar of 0.35 and 1.42 for predicting no change", "least_change_taken_as_resolved": "0.95 eV"}}}, "known_limit": "Our DFT code often warns that a k-mesh, which is shifted off Γ, lacks the crystal's symmetry. For 107 bulk crystals with that warning, the HSE06 gaps were within 0.1 eV of VASP's. Its effect on the slabs is untested.", "warnings": ["Nothing tests how far the two crystals would react in time, or whether this interface could be grown. Other faces, endings or oxygen contents can give very different values."], "caution": "Some of these results are doubtful; see the notes after them.", "substrate": {"formula": "BaAu2O4", "space_group": "I4_1/a", "lattice_lengths_A": [6.426, 6.426, 10.284], "face": "(112)", "cells_in_the_ending": 1, "outer_planes_before_relaxing": "AuO, O at 0.6 Å, O at 1.0 Å, Ba₂Au₂O₂ at 1.7 Å (the cut goes through a plane of Au₂O₂, and leaves it partly filled, with AuO)", "on_the_relaxed_bare_face": "each element's outermost atom lies at a depth of 0.0 Å for O, 0.3 Å for Au and 1.7 Å for Ba", "hse06_gap_eV": 3.0, "r2scan_rvv10_gap_without_spin_orbit_coupling_eV": 1.83, "spin_orbit_coupling_included": true, "bare_ionisation_energy_eV": 6.99, "bare_electron_affinity_eV": 3.98}, "film": {"formula": "CsH", "space_group": "Fm-3m", "lattice_lengths_A": [6.315, 6.315, 6.315], "face": "(100)", "cells_in_the_ending": 1, "outer_planes_before_relaxing": "CsH, CsH at 3.2 Å", "on_the_relaxed_bare_face": "each element's outermost atom lies at a depth of 0.0 Å for Cs and 0.1 Å for H", "note": "The lattice lengths are the unstrained crystal's, and the bare levels the strained film's.", "hse06_gap_eV": 3.22, "r2scan_rvv10_gap_without_spin_orbit_coupling_eV": 2.56, "spin_orbit_coupling_included": true, "bare_ionisation_energy_eV": 3.75, "bare_electron_affinity_eV": 0.53}, "fit": "6 cells of CsH(100) on 2 of BaAu₂O₄(112), with [011] along [1-10], in 124.7 Å² and 240 atoms; the film is strained by +2.5% and +1.8% in the plane and +0.0% along its normal", "values": {"valence_offset_eV": 0.75, "conduction_offset_eV": 0.97, "work_of_separation_J_per_m2": 1.03, "shortest_distance_across_A": 1.56, "interface_dipole_eV": -2.49, "alignment": "staggered (type II), with the lower conduction edge in BaAu₂O₄ and the higher valence edge in CsH"}, "standard_errors": {"valence_offset_eV": 0.05, "conduction_offset_eV": 0.05, "interface_dipole_eV": 0.05}, "definitions": {"valence_offset_eV": "The film's valence edge less the substrate's.", "conduction_offset_eV": "The film's conduction edge less the substrate's.", "work_of_separation_J_per_m2": "The energy to part the interface into two relaxed slabs, with the film still strained.", "shortest_distance_across_A": "The shortest distance between an atom of the substrate and one of the film.", "interface_dipole_eV": "How far joining raises the film's levels against the substrate's, from where a common vacuum level puts them.", "standard_errors": "Rough allowances for tied endings, a field in a slab, charge in r²SCAN's bands or a semimetal's gap on the k-mesh. They aren't statistical, and leave out the method's own error."}, "search": ["the learned potential PET-MAD, with D3's dispersion, relaxed 32 placings, and has a work of separation of 1.47 J/m² for this one, against its own bare slabs", "BaAu₂O₄ ends, before relaxing and in one cell of its face, in AuO, O at 0.6 Å, O at 1.0 Å, Ba₂Au₂O₂ at 1.7 Å (the cut goes through a plane of Au₂O₂, and leaves it partly filled, with AuO)", "CsH ends, before relaxing and in one cell of its face, in CsH, CsH at 3.2 Å"], "other_endings": [], "bonding": "shortest distance across 1.56 Å (H–Au, the film's atom first); contacts within 1.17 times their covalent radii and 0.7 Å of both atoms' shortest: H–Au 1.6 per nm² at 1.56–1.57 Å, Cs–O 9.6 per nm² at 2.77–3.26 Å, Cs–Au 1.6 per nm² at 3.40–3.51 Å", "structure": {"cell_A": [[0.0, 9.087, 0.0], [-13.724, 0.0, 0.0], [0.0, 0.0, 51.84]], "symbols": "Au O O O O Ba Ba Au Au O O O O Au Au O O O O Ba Ba Au Au O O O O Au Au O O O O Ba Ba Au Au O O O O Au Au O O O O Ba Ba Au Au O O O O Au Au O O O O Ba Ba Au Au O O O O Au Au O O O O Ba Ba Au Au O O O O Au Au O O O O Ba Ba Au Au O O O O Au Au O O O O Ba Ba Au Au O O O O Au Au O O O O Ba Ba Au Au O O O O Au Au O O O O Ba Ba Au Au O O O O Au Au O O O O Ba Ba Au Au O O O O Au Au O O O O Ba Ba Au Au O O O O Au Cs H Cs H Cs H Cs H Cs H Cs H Cs H Cs H Cs H Cs H Cs H Cs H Cs H Cs H Cs H Cs H Cs H Cs H Cs H Cs H Cs H Cs H Cs H Cs H Cs H Cs H Cs H Cs H Cs H Cs H Cs H Cs H Cs H Cs H Cs H Cs H", "substrate_atoms": 168, "positions_from_the_learned_potential_A": [[-5.21, 5.75, 7.15], [-0.69, 2.38, 7.37], [-6.81, 6.76, 6.57], [-4.9, 8.83, 7.31], [-1.84, 2.08, 8.09], [-4.92, 2.26, 8.09], [-1.36, 4.83, 8.12], [-6.68, 8.19, 7.97], [-3.28, 8.09, 8.2], [-3.91, 4.79, 8.36], [-1.46, 7.43, 8.83], [-6.54, 0.56, 9.37], [-6.1, 3.97, 9.87], [-1.48, 1.22, 9.9], [-4.9, 5.58, 9.98], [-3.83, 7.26, 10.04], [-3.37, 1.8, 10.38], [-1.74, 4.17, 10.87], [-5.89, 6.39, 11.51], [-1.7, 6.83, 11.6], [-5.15, 0.01, 11.59], [-3.46, 3.42, 11.58], [-0.04, 3.4, 11.6], [-1.05, 0.39, 11.7], [-5.17, 2.66, 12.34], [-3.56, 5.09, 12.71], [-3.05, 8.54, 13.29], [-5.38, 5.68, 13.31], [-1.95, 1.14, 13.31], [-0.85, 2.82, 13.34], [-0.34, 6.27, 13.92], [-5.6, 8.7, 14.29], [-2.89, 1.89, 14.93], [-5.6, 2.27, 15.02], [-2.16, 4.54, 15.02], [-0.45, 7.95, 15.02], [-3.88, 7.95, 15.02], [-4.87, 4.93, 15.11], [-2.16, 7.2, 15.74], [-0.56, 0.55, 16.11], [-0.04, 4.0, 16.69], [-2.38, 1.14, 16.72], [-5.81, 5.68, 16.72], [-4.71, 7.36, 16.75], [-4.2, 1.73, 17.33], [-2.59, 4.16, 17.69], [-6.74, 6.43, 18.33], [-2.59, 6.82, 18.42], [-6.02, 0.0, 18.42], [-4.3, 3.41, 18.42], [-0.87, 3.41, 18.42], [-1.86, 0.39, 18.51], [-6.02, 2.66, 19.15], [-4.41, 5.09, 19.52], [-3.9, 8.54, 20.09], [-6.23, 5.68, 20.12], [-2.8, 1.14, 20.12], [-1.7, 2.82, 20.15], [-1.19, 6.27, 20.73], [-6.44, 8.7, 21.1], [-3.77, 1.94, 21.67], [-6.47, 2.36, 21.85], [-2.99, 4.54, 21.88], [-1.29, 7.95, 21.81], [-4.72, 7.97, 21.83], [-5.69, 5.0, 21.94], [-3.01, 7.2, 22.53], [-1.41, 0.58, 22.81], [-0.88, 4.04, 23.55], [-3.25, 1.1, 23.4], [-6.68, 5.78, 23.55], [-5.5, 7.42, 23.59], [-5.07, 1.69, 24.04], [-3.39, 3.98, 24.57], [-0.87, 6.51, 25.06], [-3.48, 6.66, 25.24], [-6.82, 0.02, 25.17], [-5.1, 3.32, 25.32], [-1.72, 3.14, 25.31], [-2.73, 0.14, 25.04], [-6.84, 2.59, 26.02], [-5.0, 4.76, 26.66], [-4.53, 8.78, 27.1], [-3.28, 1.23, 26.62], [-12.08, 5.75, 7.15], [-7.55, 2.38, 7.37], [-13.67, 6.76, 6.57], [-11.76, 8.83, 7.31], [-8.7, 2.08, 8.09], [-11.78, 2.26, 8.09], [-8.22, 4.83, 8.12], [-13.54, 8.19, 7.97], [-10.14, 8.09, 8.2], [-10.78, 4.79, 8.36], [-8.32, 7.43, 8.83], [-13.4, 0.56, 9.37], [-12.96, 3.97, 9.87], [-8.35, 1.22, 9.9], [-11.76, 5.58, 9.98], [-10.69, 7.26, 10.04], [-10.23, 1.8, 10.38], [-8.6, 4.17, 10.87], [-12.76, 6.39, 11.51], [-8.57, 6.83, 11.6], [-12.01, 0.01, 11.59], [-10.32, 3.42, 11.58], [-6.9, 3.4, 11.6], [-7.91, 0.39, 11.7], [-12.03, 2.66, 12.34], [-10.43, 5.09, 12.71], [-9.92, 8.54, 13.29], [-12.25, 5.68, 13.31], [-8.81, 1.14, 13.31], [-7.71, 2.82, 13.34], [-7.2, 6.27, 13.92], [-12.46, 8.7, 14.29], [-9.75, 1.89, 14.93], [-12.46, 2.27, 15.02], [-9.03, 4.54, 15.02], [-7.31, 7.95, 15.02], [-10.74, 7.95, 15.02], [-11.74, 4.93, 15.11], [-9.02, 7.2, 15.74], [-7.42, 0.55, 16.11], [-6.91, 4.0, 16.69], [-9.24, 1.14, 16.72], [-12.67, 5.68, 16.72], [-11.57, 7.36, 16.75], [-11.06, 1.73, 17.33], [-9.45, 4.16, 17.69], [-13.6, 6.43, 18.33], [-9.45, 6.82, 18.42], [-12.88, 0.0, 18.42], [-11.16, 3.41, 18.42], [-7.73, 3.41, 18.42], [-8.73, 0.39, 18.51], [-12.88, 2.66, 19.15], [-11.27, 5.09, 19.52], [-10.76, 8.54, 20.09], [-13.09, 5.68, 20.12], [-9.66, 1.14, 20.12], [-8.56, 2.82, 20.15], [-8.05, 6.27, 20.73], [-13.3, 8.7, 21.1], [-10.6, 1.89, 21.72], [-13.29, 2.33, 21.86], [-9.89, 4.52, 21.84], [-8.15, 7.95, 21.82], [-11.59, 7.95, 21.83], [-12.58, 4.97, 21.94], [-9.87, 7.19, 22.54], [-8.29, 0.55, 22.89], [-7.8, 4.17, 23.47], [-10.14, 1.05, 23.5], [-13.57, 5.73, 23.57], [-12.39, 7.37, 23.58], [-11.97, 1.63, 24.12], [-10.31, 3.95, 24.53], [-7.65, 6.55, 25.1], [-10.24, 6.57, 25.21], [-0.01, 9.0, 25.18], [-12.01, 3.28, 25.34], [-8.56, 3.25, 25.25], [-9.73, 0.15, 25.22], [-13.72, 2.5, 26.12], [-11.95, 4.81, 26.57], [-10.88, 0.21, 27.84], [-9.78, 1.48, 26.78], [-0.31, 1.02, 45.27], [-11.75, 7.83, 45.2], [-2.58, 7.84, 42.11], [-0.32, 1.02, 42.13], [-0.31, 1.02, 38.95], [-2.6, 7.83, 38.95], [-2.6, 7.83, 35.79], [-0.31, 1.02, 35.79], [-0.38, 0.97, 32.46], [-2.81, 7.96, 32.83], [-2.97, 8.32, 29.59], [-1.62, 1.99, 29.96], [-9.46, 1.02, 45.27], [-7.18, 7.83, 45.2], [-11.73, 7.84, 42.11], [-9.47, 1.02, 42.13], [-9.46, 1.02, 38.95], [-11.74, 7.83, 38.95], [-11.74, 7.83, 35.79], [-9.46, 1.02, 35.79], [-9.5, 1.02, 32.04], [-11.67, 7.8, 32.71], [-11.74, 6.8, 28.78], [-9.64, 2.52, 27.93], [-4.88, 1.02, 45.27], [-2.6, 7.83, 45.2], [-7.16, 7.84, 42.11], [-4.89, 1.02, 42.13], [-4.88, 1.02, 38.95], [-7.17, 7.83, 38.95], [-7.17, 7.83, 35.79], [-4.88, 1.02, 35.79], [-4.81, 1.24, 32.62], [-7.18, 8.06, 32.75], [-6.71, 6.62, 27.94], [-3.57, 2.02, 27.94], [-0.31, 5.56, 45.27], [-11.75, 3.28, 45.2], [-2.58, 3.3, 42.11], [-0.32, 5.56, 42.13], [-0.31, 5.56, 38.95], [-2.6, 3.29, 38.95], [-2.6, 3.29, 35.79], [-0.31, 5.56, 35.79], [-0.46, 5.44, 32.49], [-2.8, 3.46, 33.03], [-2.32, 4.54, 28.4], [-0.66, 6.59, 29.86], [-9.46, 5.56, 45.27], [-7.18, 3.28, 45.2], [-11.73, 3.3, 42.11], [-9.47, 5.56, 42.13], [-9.46, 5.56, 38.95], [-11.74, 3.29, 38.95], [-11.74, 3.29, 35.79], [-9.46, 5.56, 35.79], [-9.33, 5.48, 32.3], [-11.76, 3.22, 32.66], [-12.46, 2.69, 28.75], [-9.05, 4.77, 29.44], [-4.88, 5.56, 45.27], [-2.6, 3.28, 45.2], [-7.16, 3.3, 42.11], [-4.89, 5.56, 42.13], [-4.88, 5.56, 38.95], [-7.17, 3.29, 38.95], [-7.17, 3.29, 35.79], [-4.88, 5.56, 35.79], [-5.0, 5.62, 32.57], [-7.22, 3.15, 32.78], [-6.41, 3.03, 28.75], [-4.72, 5.56, 29.8]], "relaxed_positions_A": [[-5.21, 5.75, 7.15], [-0.69, 2.38, 7.37], [-6.81, 6.76, 6.57], [-4.9, 8.83, 7.31], [-1.84, 2.08, 8.09], [-4.92, 2.26, 8.09], [-1.36, 4.83, 8.12], [-6.68, 8.19, 7.97], [-3.28, 8.09, 8.2], [-3.91, 4.79, 8.36], [-1.46, 7.43, 8.83], [-6.54, 0.56, 9.37], [-6.1, 3.97, 9.87], [-1.48, 1.22, 9.9], [-4.9, 5.58, 9.98], [-3.83, 7.26, 10.04], [-3.37, 1.8, 10.38], [-1.74, 4.17, 10.87], [-5.89, 6.39, 11.51], [-1.7, 6.83, 11.6], [-5.15, 0.01, 11.59], [-3.46, 3.42, 11.58], [-0.04, 3.4, 11.6], [-1.05, 0.39, 11.7], [-5.17, 2.66, 12.34], [-3.56, 5.09, 12.71], [-3.05, 8.54, 13.29], [-5.38, 5.68, 13.31], [-1.95, 1.14, 13.31], [-0.85, 2.82, 13.34], [-0.34, 6.27, 13.92], [-5.6, 8.7, 14.29], [-2.89, 1.89, 14.93], [-5.6, 2.27, 15.02], [-2.16, 4.54, 15.02], [-0.45, 7.95, 15.02], [-3.88, 7.95, 15.02], [-4.87, 4.93, 15.11], [-2.16, 7.2, 15.74], [-0.56, 0.55, 16.11], [-0.04, 4.0, 16.69], [-2.38, 1.14, 16.72], [-5.81, 5.68, 16.72], [-4.71, 7.36, 16.75], [-4.2, 1.73, 17.33], [-2.59, 4.16, 17.69], [-6.74, 6.43, 18.33], [-2.59, 6.82, 18.42], [-6.02, 0.0, 18.42], [-4.3, 3.41, 18.42], [-0.87, 3.41, 18.42], [-1.86, 0.39, 18.51], [-6.02, 2.66, 19.15], [-4.41, 5.09, 19.52], [-3.9, 8.54, 20.09], [-6.23, 5.68, 20.12], [-2.8, 1.14, 20.12], [-1.7, 2.82, 20.15], [-1.19, 6.27, 20.73], [-6.44, 8.7, 21.1], [-3.76, 1.94, 21.67], [-6.46, 2.34, 21.83], [-2.99, 4.54, 21.86], [-1.29, 7.95, 21.8], [-4.72, 7.96, 21.82], [-5.7, 4.99, 21.94], [-3.01, 7.2, 22.53], [-1.4, 0.58, 22.82], [-0.86, 4.02, 23.55], [-3.24, 1.1, 23.41], [-6.69, 5.75, 23.55], [-5.51, 7.39, 23.57], [-5.05, 1.72, 24.05], [-3.37, 3.99, 24.58], [-0.85, 6.48, 25.08], [-3.5, 6.7, 25.22], [-6.81, 0.03, 25.13], [-5.09, 3.33, 25.32], [-1.72, 3.12, 25.32], [-2.72, 0.14, 25.06], [-6.83, 2.58, 25.99], [-5.04, 4.8, 26.61], [-4.6, 8.75, 27.04], [-3.3, 1.24, 26.65], [-12.08, 5.75, 7.15], [-7.55, 2.38, 7.37], [-13.67, 6.76, 6.57], [-11.76, 8.83, 7.31], [-8.7, 2.08, 8.09], [-11.78, 2.26, 8.09], [-8.22, 4.83, 8.12], [-13.54, 8.19, 7.97], [-10.14, 8.09, 8.2], [-10.78, 4.79, 8.36], [-8.32, 7.43, 8.83], [-13.4, 0.56, 9.37], [-12.96, 3.97, 9.87], [-8.35, 1.22, 9.9], [-11.76, 5.58, 9.98], [-10.69, 7.26, 10.04], [-10.23, 1.8, 10.38], [-8.6, 4.17, 10.87], [-12.76, 6.39, 11.51], [-8.57, 6.83, 11.6], [-12.01, 0.01, 11.59], [-10.32, 3.42, 11.58], [-6.9, 3.4, 11.6], [-7.91, 0.39, 11.7], [-12.03, 2.66, 12.34], [-10.43, 5.09, 12.71], [-9.92, 8.54, 13.29], [-12.25, 5.68, 13.31], [-8.81, 1.14, 13.31], [-7.71, 2.82, 13.34], [-7.2, 6.27, 13.92], [-12.46, 8.7, 14.29], [-9.75, 1.89, 14.93], [-12.46, 2.27, 15.02], [-9.03, 4.54, 15.02], [-7.31, 7.95, 15.02], [-10.74, 7.95, 15.02], [-11.74, 4.93, 15.11], [-9.02, 7.2, 15.74], [-7.42, 0.55, 16.11], [-6.91, 4.0, 16.69], [-9.24, 1.14, 16.72], [-12.67, 5.68, 16.72], [-11.57, 7.36, 16.75], [-11.06, 1.73, 17.33], [-9.45, 4.16, 17.69], [-13.6, 6.43, 18.33], [-9.45, 6.82, 18.42], [-12.88, 0.0, 18.42], [-11.16, 3.41, 18.42], [-7.73, 3.41, 18.42], [-8.73, 0.39, 18.51], [-12.88, 2.66, 19.15], [-11.27, 5.09, 19.52], [-10.76, 8.54, 20.09], [-13.09, 5.68, 20.12], [-9.66, 1.14, 20.12], [-8.56, 2.82, 20.15], [-8.05, 6.27, 20.73], [-13.3, 8.7, 21.1], [-10.58, 1.89, 21.74], [-13.29, 2.33, 21.84], [-9.88, 4.52, 21.82], [-8.15, 7.95, 21.82], [-11.59, 7.94, 21.82], [-12.58, 4.98, 21.95], [-9.87, 7.18, 22.53], [-8.29, 0.54, 22.89], [-7.78, 4.12, 23.48], [-10.13, 1.05, 23.51], [-13.58, 5.71, 23.57], [-12.39, 7.35, 23.57], [-11.95, 1.65, 24.13], [-10.3, 3.95, 24.54], [-7.64, 6.53, 25.1], [-10.23, 6.58, 25.14], [-0.04, 9.02, 25.11], [-11.99, 3.28, 25.36], [-8.56, 3.23, 25.26], [-9.7, 0.15, 25.24], [-13.71, 2.48, 26.11], [-11.95, 4.8, 26.57], [-10.86, 0.26, 27.95], [-9.73, 1.47, 26.83], [-0.35, 1.03, 45.1], [-11.8, 7.84, 45.03], [-2.63, 7.86, 41.95], [-0.36, 1.03, 41.96], [-0.35, 1.03, 38.78], [-2.64, 7.85, 38.78], [-2.64, 7.85, 35.62], [-0.35, 1.03, 35.62], [-0.34, 0.89, 32.45], [-2.78, 7.94, 32.66], [-3.06, 8.35, 29.54], [-1.56, 1.96, 29.99], [-9.5, 1.03, 45.1], [-7.22, 7.84, 45.03], [-11.78, 7.86, 41.95], [-9.51, 1.03, 41.96], [-9.5, 1.03, 38.78], [-11.79, 7.85, 38.78], [-11.79, 7.85, 35.62], [-9.5, 1.03, 35.62], [-9.53, 1.0, 32.01], [-11.69, 7.76, 32.48], [-11.64, 6.82, 28.79], [-9.57, 2.52, 27.98], [-4.93, 1.03, 45.1], [-2.65, 7.84, 45.03], [-7.2, 7.86, 41.95], [-4.94, 1.03, 41.96], [-4.93, 1.03, 38.78], [-7.22, 7.85, 38.78], [-7.22, 7.85, 35.62], [-4.93, 1.03, 35.62], [-4.89, 1.15, 32.61], [-7.18, 8.0, 32.53], [-6.7, 6.71, 27.9], [-3.67, 2.03, 27.96], [-0.35, 5.57, 45.1], [-11.8, 3.3, 45.03], [-2.63, 3.31, 41.95], [-0.36, 5.57, 41.96], [-0.35, 5.57, 38.78], [-2.64, 3.3, 38.78], [-2.64, 3.3, 35.62], [-0.35, 5.57, 35.62], [-0.44, 5.48, 32.43], [-2.75, 3.37, 32.73], [-2.3, 4.54, 28.36], [-0.66, 6.62, 29.73], [-9.5, 5.57, 45.1], [-7.22, 3.3, 45.03], [-11.78, 3.31, 41.95], [-9.51, 5.57, 41.96], [-9.5, 5.57, 38.78], [-11.79, 3.3, 38.78], [-11.79, 3.3, 35.62], [-9.5, 5.57, 35.62], [-9.41, 5.49, 32.35], [-11.82, 3.22, 32.42], [-12.45, 2.67, 28.78], [-8.99, 5.05, 29.38], [-4.93, 5.57, 45.1], [-2.65, 3.3, 45.03], [-7.2, 3.31, 41.95], [-4.94, 5.57, 41.96], [-4.93, 5.57, 38.78], [-7.22, 3.3, 38.78], [-7.22, 3.3, 35.62], [-4.93, 5.57, 35.62], [-5.02, 5.62, 32.54], [-7.19, 3.18, 32.51], [-6.46, 3.06, 28.72], [-4.66, 5.66, 29.71]], "largest_force_eV_per_A": 0.037}, "notes_on_the_results": {"warnings": ["The slab of BaAu₂O₄ carries a field, by which its levels are put 0.17 eV higher at the interface than in its middle. The values are less sure for that.", "Alone, the slab of BaAu₂O₄ has states deep in its gap, as a face that isn't fully reconstructed does. Its bare levels, the dipole and the work may therefore be far from a real surface's, and so may the line-up where the crystals hardly bond.", "The slab of CsH carries a field, by which its levels are put 0.30 eV higher at the interface than in its middle. The values are less sure for that.", "The joined cell has next to no gap in r²SCAN, so the offsets depend on how the states there are filled.", "The joined cell has rearranged, moving an atom of O in BaAu₂O₄ by 1.5 Å and an atom of H in CsH by 2.1 Å, and another search could end elsewhere.", "The crystals have begun to react or mix, and the values include that. These atoms have lost at least half of their shortest bonds to their own crystal, and are bonded to the other: 1 H of CsH (from Cs to Au) and 1 Cs of CsH (from H to O).", "Alone, the slab of BaAu₂O₄ has rearranged, moving an atom of O by 2.7 Å. Its bare levels are that slab's, and the work is measured against it.", "The method joins the film to the table's slab again only where under 0.5 J/m² of work is left, so this joined cell is the search's own, and may not be the lowest. A lower one would have a higher work, and could have another line-up and dipole.", "The comparison with measurements had each search's own bare slabs and joined cell, so it doesn't test a work that is found this way."]}, "run_times": ["structure search with the learned potential PET-MAD and D3 (240 atoms): 765 s on 16 vCPUs (Intel Xeon).", "r²SCAN+rVV10 potentials and edges of a bulk crystal in our DFT code, 2 runs (2 to 14 atoms): 3 to 7 s each on 16 vCPUs (AMD EPYC).", "HSE06 band edges of a bulk crystal in our DFT code, 2 runs (2 to 14 atoms): 4 to 18 s each on 16 vCPUs (AMD EPYC, Intel Xeon).", "r²SCAN+rVV10 relaxation of a slab in our DFT code, 3 runs (72 to 240 atoms): 23 to 665 s each on 16 vCPUs (AMD EPYC).", "r²SCAN+rVV10 single point of a slab in our DFT code (240 atoms): 493 s on 60 vCPUs (Intel Xeon).", "r²SCAN+rVV10 single point of a slab in our DFT code, 2 runs (72 to 168 atoms): 47 to 177 s each on 16 vCPUs (AMD EPYC).", "r²SCAN+rVV10 single point of the table's slab in our DFT code (168 atoms): 301 s on 16 vCPUs (AMD EPYC).", "HSE06 band edges of BaAu₂O₄, at listed points and over the zone, in our DFT code (14 atoms): 23 s on 16 vCPUs (Intel Xeon).", "HSE06 band edges of CsH, at listed points and over the zone, in our DFT code (2 atoms): 8 s on 16 vCPUs (AMD EPYC)."]}